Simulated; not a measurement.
{"series": "Paramagnetic pairs with Ti on a site of Hf in polar orthorhombic HfO₂, at the charge -1", "what_changes": "its partner (a small v is a vacancy)", "about": "These values are gathered from the members' own records, and the series may have further members that aren't given here. A pair of members is compared in the methods that have both. The methods disagree on it if two put it in opposite orders, each by more than any stated margin, and it's otherwise too close to tell if one is within that margin. Signs are counted likewise. A percentage is null where the mean size is within the margin. Agreement between methods doesn't show that they're right.", "quantities": [{"quantity": "the principal hyperfine coupling of ¹⁷⁷Hf, for the shell and along the axis where it's largest in HSE06, in MHz", "methods_and_checks": ["These are calculated by DFT in VASP, in HSE06, a dielectric-dependent PBE0, r²SCAN and PBEsol, all at HSE06's static structure, with no spin–orbit coupling. Even in the hybrids, a small isotropic part can be off by tens of per cent or more for that reason, as each record's tests on radicals show. Each cell has one k-point. For the same spin density a coupling goes as 1/S. Against measured couplings, HSE06's median error in size was 7% for nuclei other than transition-metal guests' own, which passed our check, and 39% for those, which missed it: d³ and d⁵ ions were too small, and the d⁷ and d⁸ ions of Co, Ni and Cu too large."], "members": [{"member": "C_O, S = 1/2", "note": "on site 1 of O's 2 kinds (3 Hf at a mean 2.10 Å in the crystal); its own record has a further note; the PAW file's error in its metal's a is large; never the lowest charge", "HSE06": -7.26, "DD-PBE0": -6.9, "r²SCAN": -11.6, "PBEsol": -4.83}, {"member": "F_O, S = 1", "note": "on site 1 of O's 2 kinds (3 Hf at a mean 2.10 Å in the crystal); its own record has a further note; the PAW file's error in its metal's a is large", "HSE06": 4.36, "DD-PBE0": 4.6, "r²SCAN": 4.33, "PBEsol": 6.93}, {"member": "Mg_Hf, S = 1/2", "note": "its own record has a further note; never the lowest charge", "HSE06": -17.5, "DD-PBE0": -17.1, "r²SCAN": -17.4, "PBEsol": -14.1}, {"member": "O_i, S = 1/2", "note": "its own record has a further note; never the lowest charge", "HSE06": -25.2, "DD-PBE0": -24.1, "r²SCAN": -23.7, "PBEsol": -19.4}, {"member": "Si_Hf, S = 1/2", "note": "its own record has a further note; the PAW file's error in its metal's a is large", "HSE06": 10.6, "DD-PBE0": 11.0, "r²SCAN": 10.6, "PBEsol": 11.8}, {"member": "Sr_Hf, S = 1/2", "note": "its own record has a further note; never the lowest charge", "HSE06": 27.9, "DD-PBE0": 28.0, "r²SCAN": 25.6, "PBEsol": 22.6}, {"member": "Zr_Hf, S = 1/2", "note": "its own record has a further note; a small coupling of Zr is rough; the PAW file's error in its metal's a is large", "HSE06": 7.59, "DD-PBE0": 7.73, "r²SCAN": 7.06, "PBEsol": 8.19}, {"member": "v_O, S = 1/2", "note": "on site 2 of O's 2 kinds (4 Hf at a mean 2.18 Å in the crystal); its own record has a further note; the PAW file's error in its metal's a is large", "HSE06": -23.3, "DD-PBE0": -22.5, "r²SCAN": -27.6, "PBEsol": -16.7}], "agreement": {"margin": 1.0, "all methods": {"on_each_member's_sign": {"agree": 8, "disagree": 0}, "on_each_pair's_order": {"agree": 27, "disagree": 1}}, "DD-PBE0 against HSE06": {"on_each_member's_sign": {"agree": 8, "disagree": 0}, "on_each_pair's_order": {"agree": 28, "disagree": 0}, "mean_difference": 0.442, "mean_absolute_difference_as_percent_of_the_mean_size": 2.9, "mean_absolute_difference_in_changes_between_members_as_percent_of_their_mean_size": 1.7}, "r²SCAN against HSE06": {"on_each_member's_sign": {"agree": 8, "disagree": 0}, "on_each_pair's_order": {"agree": 27, "disagree": 1}, "mean_difference": -1.24, "mean_absolute_difference_as_percent_of_the_mean_size": 10.6, "mean_absolute_difference_in_changes_between_members_as_percent_of_their_mean_size": 11.2}, "PBEsol against HSE06": {"on_each_member's_sign": {"agree": 8, "disagree": 0}, "on_each_pair's_order": {"agree": 28, "disagree": 0}, "mean_difference": 2.16, "mean_absolute_difference_as_percent_of_the_mean_size": 22.6, "mean_absolute_difference_in_changes_between_members_as_percent_of_their_mean_size": 18.5}}}, {"quantity": "the principal hyperfine coupling of ¹⁷O, for the shell and along the axis where it's largest in HSE06, in MHz", "methods_and_checks": ["These are calculated by DFT in VASP, in HSE06, a dielectric-dependent PBE0, r²SCAN and PBEsol, all at HSE06's static structure, with no spin–orbit coupling. Even in the hybrids, a small isotropic part can be off by tens of per cent or more for that reason, as each record's tests on radicals show. Each cell has one k-point. For the same spin density a coupling goes as 1/S. Against measured couplings, HSE06's median error in size was 7% for nuclei other than transition-metal guests' own, which passed our check, and 39% for those, which missed it: d³ and d⁵ ions were too small, and the d⁷ and d⁸ ions of Co, Ni and Cu too large."], "members": [{"member": "C_O, S = 1/2", "note": "on site 1 of O's 2 kinds (3 Hf at a mean 2.10 Å in the crystal); its own record has a further note; the PAW file's error in its metal's a is large; never the lowest charge", "HSE06": -29.3, "DD-PBE0": -29.0, "r²SCAN": -32.3, "PBEsol": -27.6}, {"member": "F_O, S = 1", "note": "on site 1 of O's 2 kinds (3 Hf at a mean 2.10 Å in the crystal); its own record has a further note; the PAW file's error in its metal's a is large", "HSE06": 3.48, "DD-PBE0": 3.41, "r²SCAN": 1.74, "PBEsol": 4.04}, {"member": "Mg_Hf, S = 1/2", "note": "its own record has a further note; never the lowest charge", "HSE06": -300.0, "DD-PBE0": -292.0, "r²SCAN": -324.0, "PBEsol": -208.0}, {"member": "O_i, S = 1/2", "note": "its own record has a further note; never the lowest charge", "HSE06": -242.0, "DD-PBE0": -234.0, "r²SCAN": -255.0, "PBEsol": -187.0}, {"member": "Si_Hf, S = 1/2", "note": "its own record has a further note; the PAW file's error in its metal's a is large", "HSE06": 6.24, "DD-PBE0": 6.05, "r²SCAN": 7.45, "PBEsol": 5.86}, {"member": "Sr_Hf, S = 1/2", "note": "its own record has a further note; never the lowest charge", "HSE06": -247.0, "DD-PBE0": -240.0, "r²SCAN": -266.0, "PBEsol": -191.0}, {"member": "Zr_Hf, S = 1/2", "note": "its own record has a further note; a small coupling of Zr is rough; the PAW file's error in its metal's a is large", "HSE06": 5.79, "DD-PBE0": 5.7, "r²SCAN": 5.1, "PBEsol": 6.34}, {"member": "v_O, S = 1/2", "note": "on site 2 of O's 2 kinds (4 Hf at a mean 2.18 Å in the crystal); its own record has a further note; the PAW file's error in its metal's a is large", "HSE06": 5.58, "DD-PBE0": 5.29, "r²SCAN": 6.64, "PBEsol": 4.1}], "agreement": {"margin": 1.0, "all methods": {"on_each_member's_sign": {"agree": 8, "disagree": 0}, "on_each_pair's_order": {"agree": 24, "disagree": 1, "too_close_to_tell": 3}}, "DD-PBE0 against HSE06": {"on_each_member's_sign": {"agree": 8, "disagree": 0}, "on_each_pair's_order": {"agree": 25, "disagree": 0, "too_close_to_tell": 3}, "mean_difference": 2.83, "mean_absolute_difference_as_percent_of_the_mean_size": 2.9, "mean_absolute_difference_in_changes_between_members_as_percent_of_their_mean_size": 2.9}, "r²SCAN against HSE06": {"on_each_member's_sign": {"agree": 8, "disagree": 0}, "on_each_pair's_order": {"agree": 25, "disagree": 0, "too_close_to_tell": 3}, "mean_difference": -7.39, "mean_absolute_difference_as_percent_of_the_mean_size": 7.6, "mean_absolute_difference_in_changes_between_members_as_percent_of_their_mean_size": 7.5}, "PBEsol against HSE06": {"on_each_member's_sign": {"agree": 8, "disagree": 0}, "on_each_pair's_order": {"agree": 24, "disagree": 0, "too_close_to_tell": 4}, "mean_difference": 25.5, "mean_absolute_difference_as_percent_of_the_mean_size": 24.7, "mean_absolute_difference_in_changes_between_members_as_percent_of_their_mean_size": 26.3}}}]}